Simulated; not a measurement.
{"film": "amorphous In–Ga–Zn oxide (In:Ga:Zn = 3:1:2)", "defect": "one H in an oxygen vacancy", "series": "Single H atoms in oxygen vacancies in amorphous In–Ga–Zn oxide (In:Ga:Zn = 3:1:2), from site to site", "method": "Plane-wave PAW DFT in our DFT code, at the one k-point (¼, ¼, ¼) and at the film's own fixed lattice. r²SCAN found the structures, with the middle of a smooth cutoff at 330 eV in the searches and then at 540 eV. HSE06, DD-PBE0 and HISS are single points at those structures, at 510 eV. DD-PBE0 has 1/ε∞ = 0.26 of exact exchange, by the film's calculated ε∞, and HISS is a double range-separated hybrid. An even number of electrons was relaxed without spin, and then tested for a lower magnetic state in r²SCAN, but in the hybrids only at saddles with a narrow gap. \"HSE06, relaxed\" is no single point, but has each structure converged again in HSE06. At each charge DFT relaxed starting structures about the site, and for a full shell that stayed there a learned potential proposed more. The lowest form at the site was taken, which needn't be the lowest in the cell. Where hops were searched, it then settled, step by step, into any lower minimum that it reaches with its electrons kept, either over less than 0.2 eV or, if that minimum is no hop away, by a way no higher than its lowest hop. Values are for the settled form unless they say otherwise. Only forms with the H on metal were searched, and a hydroxyl beside trapped electrons may lie lower. Further electrons count as the defect's if a metal within 4.2 Å of the H has a good share of them, so their trap may be a new bond beside it. Some starts at −1 moved metals or an O by 1 to 3 Å to make room for one, and how fast such a form arises is unknown. The learned potential followed up only the first round of those starts, and only where that gave a new or lower form. A hop moves an O or H by over 1.5 Å to another site, or changes what an H is bonded to. It keeps any trapped electrons at every minimum and saddle on its way, and in r²SCAN has a barrier back of at least 0.15 eV. Its barrier is r²SCAN's highest saddle over the start, with no zero-point energy or correction for images. Where it has several, those within 0.1 eV of that one were tested too, and some lower ones, as where its prefactor is large. Its rate adds the waiting time over any of them that lengthens the wait by a quarter or more in some method. An untested one may still be the slowest. A rate is along that one way, and counts no time in any minimum but the start. A hop's end may fall further. A single hop may be undone, so these aren't the activation energies of diffusion. Climbing-image nudged elastic bands (NEBs) ran towards the likeliest neighbouring minima. A saddle was sought at each hump, and any that converged was relaxed down both sides, until saddles, or NEBs with no hump, joined the two ends, or a few rounds had run. The lowest hops found are given, with each sort of end in turn. Rates are from harmonic transition-state theory with quantum modes and no thermal expansion, times Skodje and Truhlar's tunnelling factor for a parabolic barrier. A prefactor is one saddle's rate divided by exp(−barrier/kT), so it includes the zero-point energy, which the barrier leaves out. Every method's rate has r²SCAN's prefactor, in which any other mode within 15 cm⁻¹ of zero counts as 15. The modes are the whole cell's, at the lower cutoff. Structures and charges are r²SCAN's. In, Ga and Zn count as bonded to O within 2.65, 2.35 and 2.5 Å, and to H within 2.45, 2.2 and 2.25. A bond to O is broken or made if it passes that by 0.15 Å on both sides. Coordinates are in Å from the O, the vacant site, the H or the middle of two H.", "film's_making": "The film is modelled by 7 cubic, periodic and stoichiometric cells of 168 atoms, with no surface and no hydrogen of their own. A learned potential cooled each from a melt, at 10 K/ps from 1,900 to 700 K, at no pressure. 1 more of this film's cells was dropped for beginning to crystallise. r²SCAN relaxed the cells to zero pressure, though a cube keeps a shear stress of about 1 GPa, and aged them: it put a vacancy (neutral, and +2) or a proton at each O, or a hydride beside each metal atom, relaxed, undid that and relaxed again, and kept any form that was over 0.04 eV lower with no O–O or metal–metal bond. A wider search can still find lower ones. A sputtered or ALD film isn't made so, and its structure may differ.", "known_errors": "At 34 sites r²SCAN's search was repeated with twice the effort and another seed. Of their 50 lowest barriers, 37 stayed within 0.05 eV. The rest moved by a median of 24%, and three several-fold, mostly as the defect began in another form. At the full cutoff and with opposite finite differences, 12 hops' r²SCAN prefactors moved by 0.08 of a decade (root mean square; 20%), but the harmonic approximation itself wasn't tested. Converged again in cells eight times as large, in r²SCAN at the lower cutoff, 61 barriers moved by 0.10 eV (root mean square; 12% of their mean), and most where the defect rearranges the film widely. Nine more had saddles whose filled level lay over r²SCAN's conduction edge or within 0.3 eV of it, and at least four of those ionised. Even with their electrons kept at the defect, the nine fell by 25% on average (17% in HSE06 at those structures), and two by over 75%. At the same structures, 31 r²SCAN barriers differed in VASP by 0.05 eV (root mean square; 6%). Against the RPA at the same structures, 36 barriers of defects with H were on average 12% lower in r²SCAN, and 7 to 8% in HSE06 and DD-PBE0, while HISS's scattered by 12%. For 24 of bare vacancies, the root mean square difference was 5% in HSE06 and DD-PBE0, 10% in r²SCAN and 14% in HISS.", "lab_check": "We found no measured barrier or rate that is known to be this defect's, so these values are unchecked. Models of films' anneals and transistors' drift that were built on like calculations have missed their tests against measurements.", "cell": {"atoms": "In36 Ga12 Zn24 O96", "side_Å": 12.97, "film's_density_g/cm³": 6.19}, "site": "cell 1, site 99 (In3Zn), an O that was chosen at random, apart from its cell's others", "charges": [{"charge": "+1", "start": {"vacant_O_site_in_the_perfect_film": {"its_metals_(and_how_many_O_each_has)": "Zn at 1.92 Å (4 O), In at 2.12 Å (5 O), In at 2.20 Å (6 O), In at 2.28 Å (5 O)", "Bader_charge_e": -1.29, "electron's_potential_energy_over_the_mean_at_O_eV": 0.34}, "hydrogen_is": "H on metal", "hydrogen": [{"nearest_O_Å": 2.578, "its_metals": "Zn at 1.66 Å (3 O), In at 2.02 Å (4 O)", "Bader_charge_e": -0.48}]}, "search": "36 relaxations at neighbouring places, 10 NEBs and 14 saddles", "ionising": "It can give electrons to the conduction band, as it becomes a hydroxyl. In r²SCAN the lowest such way found has its top 1.40 eV over the start. That is only an upper bound, and has no rate, since the band lies well over its true edge at this k-point. That way is lower than any hop that was found at this charge, so in r²SCAN it would probably ionise first.", "hops": [{"hop": "H moves among the metals", "saddles_on_the_way": 3, "H_moves_Å": [3.1], "film's_change": {"furthest_move": "O by 2.06 Å", "move_over_0.5_Å": "5 O", "bonds_broken": "5 In–O and 1 Zn–O", "bonds_made": "4 In–O and 3 Zn–O"}, "saddle": {"its_unstable_mode_moves_most": "H", "hydrogen": [{"nearest_O_Å": 2.484, "its_metals": "In at 1.78 Å (4 O)", "Bader_charge_e": -0.4}], "atoms_within_3.5_Å_of_the_moving_H_xyz": "H 0.00 0.00 0.00; In -0.76 -0.61 1.49; Zn -0.25 -0.93 -2.13; O 1.78 1.41 1.01; In 1.04 2.10 -0.86; O -0.49 -2.48 0.40; O -0.87 2.43 -0.02; Zn 2.50 -0.29 0.62; O 2.26 0.34 -1.33; O -2.04 -0.71 -1.62; In -2.43 1.23 -0.59; O -2.76 0.05 1.24; Ga 1.14 -2.99 -0.30; O 1.15 -2.22 -2.04; O -0.43 1.01 3.27; O 2.58 -2.24 0.59", "imaginary_wavenumber_cm⁻¹": 77}, "end": {"hydrogen_is": "H on metal", "hydrogen": [{"nearest_O_Å": 2.514, "its_metals": "Zn at 1.74 Å (4 O), In at 1.83 Å (4 O)", "Bader_charge_e": -0.44}]}, "end_over_the_start_eV": {"r²SCAN": 1.17, "HSE06": 1.26, "DD-PBE0": 1.27, "HISS": 1.44, "HSE06, relaxed": 1.23}, "barrier_eV": {"r²SCAN": 1.54, "HSE06": 1.56, "DD-PBE0": 1.57, "HISS": 1.69, "HSE06, relaxed": 1.55}, "barrier's_range_across_methods": {"eV": 0.16, "percent_of_their_mean": 10}, "zero-point_change_eV": -0.05, "rates": {"100 °C": {"prefactor_THz": 59.0, "log10_of_the_rate_per_second": {"r²SCAN": -7.0, "HSE06": -7.3, "DD-PBE0": -7.4, "HISS": -9.1, "HSE06, relaxed": -7.2}, "range_in_decades": 2.1, "H's_rate_over_D's": 1.1}, "250 °C": {"prefactor_THz": 52.0, "log10_of_the_rate_per_second": {"r²SCAN": -1.1, "HSE06": -1.3, "DD-PBE0": -1.4, "HISS": -2.6, "HSE06, relaxed": -1.3}, "range_in_decades": 1.5, "H's_rate_over_D's": 1.1}, "400 °C": {"prefactor_THz": 50.0, "log10_of_the_rate_per_second": {"r²SCAN": 2.2, "HSE06": 2.0, "DD-PBE0": 2.0, "HISS": 1.0, "HSE06, relaxed": 2.1}, "range_in_decades": 1.2, "H's_rate_over_D's": 1.0}}}, {"hop": "H moves among the metals", "saddles_on_the_way": 1, "H_moves_Å": [2.98], "film's_change": {"furthest_move": "O by 2.19 Å", "move_over_0.5_Å": "1 O", "bonds_broken": "1 Zn–O", "bonds_made": "1 In–O and 1 Zn–O"}, "saddle": {"its_unstable_mode_moves_most": "H", "hydrogen": [{"nearest_O_Å": 2.258, "its_metals": "In at 1.88 Å (4 O), In at 2.04 Å (6 O), In at 2.44 Å (6 O)", "Bader_charge_e": -0.43}], "atoms_within_3.5_Å_of_the_moving_H_xyz": "H 0.00 0.00 0.00; In -1.40 -0.66 1.08; In 1.89 -0.09 0.76; O 1.65 0.57 -1.43; O -1.91 -0.66 -1.04; O 0.43 -0.66 2.23; In -0.05 -0.26 -2.43; O 1.62 2.08 1.13; Zn 1.46 2.46 -0.83; O 0.64 -2.37 -2.31; O -3.10 0.51 1.46; Zn 0.40 2.29 2.61; O -1.11 1.69 -2.85", "imaginary_wavenumber_cm⁻¹": 358}, "end": {"hydrogen_is": "H on metal", "hydrogen": [{"nearest_O_Å": 2.615, "its_metals": "Zn at 1.83 Å (4 O), In at 1.88 Å (4 O)", "Bader_charge_e": -0.48}]}, "end_over_the_start_eV": {"r²SCAN": -0.27, "HSE06": -0.29, "DD-PBE0": -0.29, "HISS": -0.31, "HSE06, relaxed": -0.3}, "barrier_eV": {"r²SCAN": 1.73, "HSE06": 1.77, "DD-PBE0": 1.78, "HISS": 1.93, "HSE06, relaxed": 1.76}, "barrier's_range_across_methods": {"eV": 0.19, "percent_of_their_mean": 11}, "zero-point_change_eV": -0.03, "rates": {"100 °C": {"prefactor_THz": 30.0, "log10_of_the_rate_per_second": {"r²SCAN": -9.9, "HSE06": -10.4, "DD-PBE0": -10.6, "HISS": -12.6, "HSE06, relaxed": -10.2}, "range_in_decades": 2.6, "H's_rate_over_D's": 1.4}, "250 °C": {"prefactor_THz": 28.0, "log10_of_the_rate_per_second": {"r²SCAN": -3.3, "HSE06": -3.6, "DD-PBE0": -3.7, "HISS": -5.1, "HSE06, relaxed": -3.5}, "range_in_decades": 1.9, "H's_rate_over_D's": 1.4}, "400 °C": {"prefactor_THz": 27.0, "log10_of_the_rate_per_second": {"r²SCAN": 0.4, "HSE06": 0.2, "DD-PBE0": 0.1, "HISS": -1.0, "HSE06, relaxed": 0.3}, "range_in_decades": 1.5, "H's_rate_over_D's": 1.3}}}, {"hop": "from H on metal to a hydroxyl", "saddles_on_the_way": 1, "H_moves_Å": [2.74], "film's_change": {"furthest_move": "Zn by 0.77 Å", "move_over_0.5_Å": "1 Zn", "bonds_broken": "1 Zn–O"}, "saddle": {"its_unstable_mode_moves_most": "H", "hydrogen": [{"nearest_O_Å": 1.46, "its_metals": "Zn at 1.61 Å (3 O)", "Bader_charge_e": -0.01}], "atoms_within_3.5_Å_of_the_moving_H_xyz": "H 0.00 0.00 0.00; O 0.12 -0.30 -1.42; Zn -0.24 -1.27 0.95; In -0.59 1.80 -1.58; O -2.27 1.45 -0.09; O 1.01 2.53 -0.36; O 1.48 -2.38 0.44; O -1.96 -2.11 0.30; In 1.42 1.92 1.76; In -1.98 1.16 1.98; O 2.62 0.19 1.52; Zn 2.90 -1.04 0.03; In -3.03 -0.56 -0.73; In 1.78 0.00 -2.83; O -2.23 0.62 -2.50; In -1.06 -1.27 -3.02", "imaginary_wavenumber_cm⁻¹": 1298}, "end": {"hydrogen_is": "a hydroxyl", "hydrogen": [{"nearest_O_Å": 0.973, "next_O_Å": 1.91, "between_those_O_Å": 2.88, "nearest_O's_metals": "In at 2.23 Å (6 O), In at 2.26 Å (6 O), In at 2.34 Å (6 O)", "Bader_charge_e": 0.58}], "trapped_electrons": {"of_the_highest_filled_level": "Zn with 3 O has 22% (and gains 0.59 e), In with 4 O has 12% (and gains 0.43 e)", "closest_of_those_metals": "Zn–In at 2.75 Å, against 3.60 in the perfect film"}}, "end_over_the_start_eV": {"r²SCAN": 0.61, "HSE06": 0.58, "DD-PBE0": 0.6, "HISS": 0.82, "HSE06, relaxed": 0.57}, "barrier_eV": {"r²SCAN": 1.8, "HSE06": 1.95, "DD-PBE0": 1.99, "HISS": 2.29, "HSE06, relaxed": 1.95}, "barrier's_range_across_methods": {"eV": 0.49, "percent_of_their_mean": 25}, "zero-point_change_eV": -0.08, "rates": {"100 °C": {"prefactor_THz": 940.0, "log10_of_the_rate_per_second": {"r²SCAN": -9.3, "HSE06": -11.4, "DD-PBE0": -12.0, "HISS": -16.0, "HSE06, relaxed": -11.4}, "range_in_decades": 6.7, "H's_rate_over_D's": 3.6}, "250 °C": {"prefactor_THz": 310.0, "log10_of_the_rate_per_second": {"r²SCAN": -2.8, "HSE06": -4.3, "DD-PBE0": -4.7, "HISS": -7.6, "HSE06, relaxed": -4.3}, "range_in_decades": 4.8, "H's_rate_over_D's": 2.0}, "400 °C": {"prefactor_THz": 220.0, "log10_of_the_rate_per_second": {"r²SCAN": 0.9, "HSE06": -0.3, "DD-PBE0": -0.6, "HISS": -2.8, "HSE06, relaxed": -0.3}, "range_in_decades": 3.7, "H's_rate_over_D's": 1.7}}}]}], "note_on_the_runs": "A run of rough relaxations has up to four, with the time of all and the steps of the longest.", "run_times": ["rough r²SCAN relaxations of a search, in our DFT code, 9 runs (168 atoms): 391 to 666 s each on 8 vCPUs (AMD EPYC).", "rough r²SCAN bands, with their saddles and descents, in our DFT code, 10 runs (168 atoms): 124 to 2,241 s each on 8 vCPUs (AMD EPYC, Intel Xeon).", "r²SCAN saddle search and single point, in our DFT code, 4 runs (168 atoms): 319 to 370 s each on 8 vCPUs (AMD EPYC).", "single points in HSE06, DD-PBE0, HISS, with the search for lower states, in our DFT code, 5 runs (168 atoms): 38 to 103 s each on one H200.", "HSE06 saddle search and single point, in our DFT code, 3 runs (168 atoms): 31 to 36 s each on one H200.", "r²SCAN relaxation and single point, in our DFT code, 3 runs (168 atoms): 248 to 344 s each on 8 vCPUs (AMD EPYC).", "HSE06 relaxation and single point, in our DFT code, 3 runs (168 atoms): 21 to 32 s each on one H200.", "the whole cell's rough r²SCAN force constants, by finite differences, in our DFT code, 4 runs (168 atoms): 167 to 188 s each on one H200.", "single points in HSE06, DD-PBE0, HISS, with the search for lower states, in our DFT code (168 atoms): 52 s on one H100."]}